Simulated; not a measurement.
{"formula": "Fr2Au2S3", "space_group": "C2/c", "property": "orbital make-up of the electronic states", "method": {"name": "r²SCAN+rVV10, with Löwdin's projections of the states", "program": "our DFT code", "known_error": "In our tests on 61 crystals, our DFT code and VASP agreed within 0.05 eV on a centre and 1 point on a share nine times in ten, but another choice of orbitals often changes a share by 10 to 60% of itself, and typically moves a centre by 0.1 eV, or by 0.3 for an early metal's d and 0.7 for a metal's p."}, "notes": ["Our DFT code projects the states on free atoms' orbitals, made orthogonal by Löwdin's method, and our own script averages over energy, so counts and shares are approximate.", "A shell's centre is the mean energy of the middle 80% of its filled states, over all its element's atoms, and its marks are the means around their 10% and 90% points. Its count includes its share of the bonds, so a formally empty shell has one too.", "Energies are from the valence-band top, and states are counted down to −12 eV, or −17 for S 3p. A shell may have gaps between its marks, so its centre is a mean and needn't be a level. Weight in a distant band can pull a mark far out, and the centre too.", "The shares of the highest filled and the lowest empty state are means over any states that are degenerate with them. Those within 0.3 eV can differ, since a flatter band nearby can outweigh that state.", "The rest of the states lies in shells that aren't named, such as most elements' outer s, or in no orbital, as between the atoms. At the lowest empty state it is so large that the named shells are a poor description. Most metals' empty p shells aren't projected on, so their neighbours' counts and shares take in part of that weight.", "These states are calculated without spin–orbit coupling, which would split Au 5d.", "The remaining notes are on the crystal's structure and ground state.", "Nearly all the compounds of Fr from which the hull is built are copies of like elements' compounds, so a missing competing phase is likelier than usual.", "The gap in r²SCAN+rVV10 is typically 20 to 30% too narrow, by our tests."], "structure": {"cell": {"a": 9.569, "b": 12.974, "c": 7.114, "beta": 90.27}, "sites": [["Fr", "8f", 0.2311, 0.1001, 0.134], ["Au", "8f", 0.0611, 0.2944, 0.4597], ["S", "4e", 0, 0.4218, 0.25], ["S", "8f", 0.0954, 0.1624, 0.6722]], "relaxed_in": "r²SCAN+rVV10", "starting_structure": "a guess, made by putting other elements into another crystal's structure, with its cell estimated from like compounds, by learned potentials and a fit to DFT's volumes"}, "values": {"filled_shells": {"Au 5d": {"electrons_per_atom": 9.6, "centre_eV": -3.07, "lower_mark_eV": -4.8, "upper_mark_eV": -1.7}, "S 3p": {"electrons_per_atom": 4.7, "centre_eV": -2.49, "lower_mark_eV": -5.9, "upper_mark_eV": -0.3}}, "shares_within_0.3_eV_of_the_valence_band_top_percent": {"S 3p": 77, "Au 5d": 16, "the rest": 7}, "shares_within_0.3_eV_of_the_conduction_band_bottom_percent": {"S 3p": 56, "Au 5d": 6, "the rest": 39}, "shares_of_the_highest_filled_state_percent": {"S 3p": 75, "Au 5d": 15, "the rest": 9}, "shares_of_the_lowest_empty_state_percent": {"S 3p": 54, "Au 5d": 5, "the rest": 41}}, "ground_state": {"method": "r²SCAN+rVV10", "program": "our DFT code", "energy_above_hull_meV_per_atom": 0, "magnetic_order": "none"}, "run_times": {"this_property": ["Our DFT code, r²SCAN+rVV10 single point with density of states (14 atoms, 4×4×4 k-mesh, 8×8×8 k-mesh for the density of states): 2.3 min on 16 vCPUs (Intel Xeon)."]}}